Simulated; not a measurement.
{"material": "Pm-3m RbMnF₃(100) on C2/c Ba₂ZnO₃(001)", "family": "junctions of semiconductors and insulators", "design": {"substrate": "Ba2ZnO3", "film": "RbMnF3", "fit": 1}, "method": "One abrupt interface between two stoichiometric slabs in vacuum, at 0 K, with the film strained to the substrate. Indices are on the axes of each space group's standard setting. Each crystal was relaxed beforehand in r²SCAN+rVV10 in VASP. The learned potential PET-MAD ranked its faces and endings, and with D3 chose the arrangement, and but for magnetic metals and some other magnets set the film's thinning and inner displacements and each slab's far face, which DFT holds as they are. r²SCAN+rVV10 in our DFT code (PAW, 480 eV, dipole correction) relaxed up to 6 Å on each side of the interface, and the same atoms of each slab alone, for up to three pairs of endings. The values are those of the pair with the highest work of separation less the cost of its two cuts, which is the potential's less what the bare slabs gain in DFT. Band edges are those of the unstrained bulk crystals in HSE06, plus any spin–orbit shift from r²SCAN in VASP, lined up by the atoms' potentials in each slab's middle, and followed to the interface along any field there.", "check_against_measurements": {"summary": "The valence offsets were compared with published measurements on 103 pairs, whatever face was measured, and the conduction offsets on 40, many of them derived from measured gaps. They were 0.91 and 0.93 eV off (root mean square). Half of the valence offsets were within 0.38 eV, but 19 missed by over 1 eV, and the worst by 3.9 eV. Sorted afterwards, those with a face that is said to be made neutral by a partly filled plane, or with a warning of a field, did no better than predicting no change, and those with a gap of over 6 eV were about 1.2 eV off. The work and the dipole are unchecked. About a fifth of the library was added after this comparison: most of its magnets, ordered alloys and semimetals, every crystal of over 24 atoms, and those with Pr, Nd or a noble gas.", "properties": {"valence offset": {"bar": "missed, with a mean error in a change of 0.92 eV, against a bar of 0.35 and 1.76 for predicting no change", "least_change_taken_as_resolved": "0.95 eV"}, "conduction offset": {"bar": "missed, with a mean error in a change of 0.70 eV, against a bar of 0.35 and 1.42 for predicting no change", "least_change_taken_as_resolved": "0.95 eV"}}}, "known_limit": "Our DFT code often warns that a k-mesh, which is shifted off Γ, lacks the crystal's symmetry. For 107 bulk crystals with that warning, the HSE06 gaps were within 0.1 eV of VASP's. Its effect on the slabs is untested.", "warnings": ["HSE06 can miss a magnet's gap by over 1 eV. It makes those of iron(III)'s and chromium(III)'s oxides too wide, and those of manganese(II)'s compounds too narrow.", "Nothing tests how far the two crystals would react in time, or whether this interface could be grown. Other faces, endings or oxygen contents can give very different values."], "caution": "Some of these results are doubtful; see the notes after them.", "substrate": {"formula": "Ba2ZnO3", "space_group": "C2/c", "lattice_lengths_A": [5.803, 11.328, 12.557], "face": "(001)", "cells_in_the_ending": 1, "outer_planes_before_relaxing": "O, Ba at 0.5 Å, BaO at 1.4 Å, Zn at 1.6 Å", "on_the_relaxed_bare_face": "each element's outermost atom lies at a depth of 0.0 Å for O, 0.3 Å for Ba and 1.3 Å for Zn", "hse06_gap_eV": 4.47, "r2scan_rvv10_gap_without_spin_orbit_coupling_eV": 3.44, "spin_orbit_coupling_included": true, "bare_ionisation_energy_eV": 5.2, "bare_electron_affinity_eV": 0.73}, "film": {"formula": "RbMnF3", "space_group": "Pm-3m", "lattice_lengths_A": [4.2, 4.2, 4.2], "face": "(100)", "cells_in_the_ending": 1, "outer_planes_before_relaxing": "Mn₂F₄, Rb₂F₂ at 2.1 Å", "on_the_relaxed_bare_face": "each element's outermost atom lies at a depth of 0.0 Å for F, 0.0 Å for Mn and 2.1 Å for Rb", "space_group_note": "The group is that without the spins. The cell was relaxed in a magnetic order of lower symmetry.", "note": "The lattice lengths are the unstrained crystal's, and the bare levels the strained film's.", "hse06_gap_eV": 5.49, "r2scan_rvv10_gap_without_spin_orbit_coupling_eV": 3.63, "spin_orbit_coupling_included": false, "bare_ionisation_energy_eV": 6.09, "bare_electron_affinity_eV": 0.6}, "fit": "2 cells of RbMnF₃(100) on 2 of Ba₂ZnO₃(001), with [011] along [100], in 65.7 Å² and 172 atoms; the film is strained by −2.3% and −4.6% in the plane and +3.8% along its normal", "values": {"valence_offset_eV": -0.26, "conduction_offset_eV": 0.76, "work_of_separation_J_per_m2": 0.95, "shortest_distance_across_A": 1.94, "interface_dipole_eV": 0.62, "alignment": "straddling (type I), with the lower conduction edge in Ba₂ZnO₃ and the higher valence edge in Ba₂ZnO₃"}, "standard_errors": {}, "definitions": {"valence_offset_eV": "The film's valence edge less the substrate's.", "conduction_offset_eV": "The film's conduction edge less the substrate's.", "work_of_separation_J_per_m2": "The energy to part the interface into two relaxed slabs, with the film still strained.", "shortest_distance_across_A": "The shortest distance between an atom of the substrate and one of the film.", "interface_dipole_eV": "How far joining raises the film's levels against the substrate's, from where a common vacuum level puts them."}, "search": ["the learned potential PET-MAD, with D3's dispersion, relaxed 32 placings of 2 pairs of endings, and has a work of separation of 1.27 J/m² for this one", "Ba₂ZnO₃ ends, before relaxing and in one cell of its face, in O, Ba at 0.5 Å, BaO at 1.4 Å, Zn at 1.6 Å", "RbMnF₃ ends, before relaxing and in one cell of its face, in Mn₂F₄, Rb₂F₂ at 2.1 Å", "the potential has no spin, and was given Zn in place of Mn"], "other_endings": ["in the same DFT with RbMnF₃ ending in Rb₂F₂, Mn₂F₄ at 2.1 Å, which ranks 0.51 J/m² behind: valence offset −0.20 eV, conduction offset +0.81 eV, dipole −0.57 eV and work of separation 0.43 J/m², with a bare ionisation energy of 4.83 eV for RbMnF₃ and F–Ba nearest across (its joined cell's furthest atom, of F, moved 0.50 Å; less sure, for a field in a slab)"], "bonding": "shortest distance across 1.94 Å (Mn–O, the film's atom first); contacts within 1.17 times their covalent radii and 0.7 Å of both atoms' shortest: Mn–O 4.6 per nm² at 1.94–2.02 Å, F–Ba 16.7 per nm² at 2.63–3.08 Å, Mn–Ba 1.5 per nm² at 3.18 Å", "magnetism": ["bulk RbMnF₃ is antiferromagnetic, with 4.6 µB on Mn, which came lowest from 4 collinear starts in VASP's r²SCAN before it was relaxed, by 14 meV for each magnetic atom; longer and non-collinear orders weren't tried, and the real crystal's may differ", "in our DFT code's spheres, which differ from VASP's, its magnetic atoms nearest the interface have 3.9 to 4.0 µB on Mn, against 4.1 µB on Mn at the bare face; inside the slab they have 4.1 µB on Mn", "RbMnF₃'s cells are counted as magnetic ones, and its slab's moments needn't cancel", "RbMnF₃'s edges leave out spin–orbit coupling", "with spins started as in the bulk, the joined cell has 0.0 µB, and its parts 0.0"], "moments_of_the_structures_atoms_bohr_magnetons": [0.0, 0.0, 0.0, -0.0, -0.0, -0.0, 0.0, -0.0, 0.0, -0.0, 0.0, -0.0, -0.0, 0.0, 0.0, 0.0, 0.0, -0.0, 0.0, 0.0, 0.0, 0.0, -0.0, 0.0, 0.0, 0.0, -0.0, 0.0, -0.0, -0.0, 0.0, -0.0, 0.0, 0.0, -0.0, 0.08, 0.0, -0.0, 0.0, -0.0, -0.0, 0.0, 0.0, -0.0, 0.0, -0.0, 0.0, -0.0, 0.0, 0.0, 0.0, 0.0, 0.0, -0.0, 0.0, 0.0, -0.0, 0.0, 0.0, 0.0, -0.0, -0.0, 0.0, 0.0, 0.0, 0.0, -0.0, 0.01, -0.0, 0.06, -0.0, -0.05, -0.0, 0.04, 0.0, -0.04, 4.09, -0.0, 0.0, -4.09, 0.0, 0.0, 0.0, 0.0, -0.0, -0.0, 4.1, 0.0, -0.0, -4.1, -0.0, 0.0, 0.0, 0.0, -0.0, -0.0, 4.11, -0.0, -0.0, -4.11, -0.0, -0.0, -0.0, 0.01, -0.0, 0.01, 4.11, 0.01, 0.0, -4.12, 0.0, 0.01, 0.0, -0.04, 0.0, -0.02, 3.97, 0.01, 0.04, -4.01, -0.04, -0.01, -0.0, 0.04, 0.0, -0.04, 4.09, -0.0, 0.0, -4.09, 0.0, 0.0, 0.0, 0.0, -0.0, -0.0, 4.1, -0.0, 0.0, -4.1, -0.0, -0.0, 0.0, 0.0, 0.0, -0.0, 4.11, -0.0, 0.0, -4.11, -0.0, -0.0, -0.0, 0.01, -0.0, 0.01, 4.04, 0.0, 0.01, -4.12, 0.01, 0.0, -0.0, -0.05, -0.0, -0.02, 4.04, 0.01, -0.02, -3.91, -0.01, -0.01], "structure": {"cell_A": [[5.803, 0.0, 0.0], [0.0, 11.328, 0.0], [0.0, 0.0, 53.76]], "symbols": "O Ba O Ba Zn O O Zn Ba O Ba O O Ba O Ba Zn O O Zn Ba O Ba O O Ba O Ba Zn O O Zn Ba O Ba O O Ba O Ba Zn O O Zn Ba O Ba O O Ba O Ba Zn O O Zn Ba O Ba O O Ba O Ba Zn O O Zn Ba O Ba O Rb F Rb F Mn F F Mn F F Rb F Rb F Mn F F Mn F F Rb F Rb F Mn F F Mn F F Rb F Rb F Mn F F Mn F F Rb F Rb F Mn F F Mn F F Rb F Rb F Mn F F Mn F F Rb F Rb F Mn F F Mn F F Rb F Rb F Mn F F Mn F F Rb F Rb F Mn F F Mn F F Rb F Rb F Mn F F Mn F F", "substrate_atoms": 72, "positions_from_the_learned_potential_A": [[0.7, 4.36, 7.4], [3.18, 4.28, 7.71], [2.92, 1.95, 8.56], [0.33, 2.32, 8.77], [3.25, 0.02, 8.73], [4.91, 11.28, 9.86], [4.86, 4.57, 9.89], [0.7, 11.31, 10.98], [3.59, 2.31, 11.16], [0.96, 1.92, 11.37], [0.69, 4.48, 12.08], [3.44, 4.55, 12.62], [3.75, 1.12, 13.48], [0.7, 1.18, 13.99], [0.4, 3.73, 14.72], [3.6, 3.34, 14.96], [0.69, 5.64, 15.1], [2.33, 5.63, 16.18], [2.33, 1.08, 16.18], [3.97, 5.64, 17.27], [1.06, 3.34, 17.4], [4.26, 3.73, 17.65], [3.96, 1.18, 18.37], [0.92, 1.12, 18.89], [1.23, 4.55, 19.75], [4.02, 4.55, 20.27], [3.73, 1.91, 20.87], [1.13, 2.32, 21.11], [3.98, 11.3, 21.35], [5.63, 11.32, 22.39], [5.66, 4.63, 22.55], [1.48, 0.05, 23.45], [4.39, 2.28, 23.37], [1.93, 1.91, 23.55], [1.34, 3.93, 24.79], [3.92, 4.26, 24.98], [3.61, 10.02, 7.4], [0.28, 9.94, 7.71], [0.01, 7.61, 8.56], [3.23, 7.99, 8.77], [0.35, 5.69, 8.73], [2.01, 5.61, 9.86], [1.96, 10.24, 9.89], [3.6, 5.65, 10.98], [0.68, 7.97, 11.16], [3.86, 7.58, 11.37], [3.59, 10.14, 12.08], [0.54, 10.21, 12.62], [0.85, 6.78, 13.48], [3.6, 6.84, 13.99], [3.3, 9.39, 14.72], [0.7, 9.0, 14.96], [3.59, 11.31, 15.1], [5.23, 11.3, 16.18], [5.23, 6.74, 16.18], [1.07, 11.31, 17.27], [3.96, 9.0, 17.4], [1.36, 9.39, 17.65], [1.06, 6.84, 18.37], [3.82, 6.78, 18.89], [4.13, 10.21, 19.75], [1.08, 10.09, 20.32], [0.74, 7.58, 21.06], [3.98, 8.01, 21.37], [1.11, 5.69, 21.44], [2.78, 5.77, 22.45], [2.79, 10.2, 22.51], [4.31, 5.62, 23.65], [1.45, 7.9, 24.1], [4.56, 7.48, 24.31], [4.36, 10.41, 24.92], [1.08, 10.3, 24.98], [1.52, 2.24, 46.36], [4.42, 2.25, 46.36], [4.42, 5.08, 46.36], [1.52, 5.08, 46.36], [4.42, 2.24, 44.34], [0.07, 3.66, 44.33], [0.07, 0.83, 44.33], [1.52, 5.08, 44.34], [2.97, 0.83, 44.33], [2.97, 3.66, 44.33], [4.42, 5.08, 42.26], [1.52, 5.08, 42.26], [1.52, 2.24, 42.26], [4.42, 2.24, 42.26], [1.52, 5.08, 40.21], [2.97, 0.83, 40.21], [2.97, 3.66, 40.21], [4.42, 2.24, 40.21], [0.07, 3.66, 40.21], [0.07, 0.83, 40.21], [1.52, 2.24, 38.02], [4.42, 2.24, 38.02], [4.42, 5.08, 38.02], [1.52, 5.08, 38.02], [4.42, 2.24, 35.84], [0.07, 3.66, 35.84], [0.07, 0.83, 35.84], [1.52, 5.08, 35.84], [2.97, 0.83, 35.84], [2.97, 3.66, 35.84], [4.42, 5.08, 33.66], [1.52, 5.08, 33.66], [1.52, 2.24, 33.66], [4.42, 2.24, 33.66], [1.53, 5.08, 31.67], [2.92, 0.78, 31.5], [2.95, 3.65, 31.58], [4.41, 2.22, 31.56], [0.12, 3.64, 31.59], [0.08, 0.77, 31.52], [1.47, 2.12, 29.4], [4.43, 2.22, 29.6], [4.48, 5.06, 29.68], [1.57, 5.23, 29.52], [4.39, 3.32, 26.55], [0.14, 4.04, 27.46], [5.34, 1.79, 25.81], [1.78, 5.25, 27.63], [3.14, 0.29, 26.79], [2.7, 3.5, 27.43], [1.52, 7.91, 46.36], [4.42, 7.91, 46.36], [4.42, 10.74, 46.36], [1.52, 10.74, 46.36], [4.42, 7.91, 44.34], [0.07, 9.32, 44.33], [0.07, 6.49, 44.33], [1.52, 10.74, 44.34], [2.97, 6.49, 44.33], [2.97, 9.32, 44.33], [4.42, 10.74, 42.26], [1.52, 10.74, 42.26], [1.52, 7.91, 42.26], [4.42, 7.91, 42.26], [1.52, 10.74, 40.21], [2.97, 6.49, 40.21], [2.97, 9.32, 40.21], [4.42, 7.91, 40.21], [0.07, 9.32, 40.21], [0.07, 6.49, 40.21], [1.52, 7.91, 38.02], [4.42, 7.91, 38.02], [4.42, 10.74, 38.02], [1.52, 10.74, 38.02], [4.42, 7.91, 35.84], [0.07, 9.32, 35.84], [0.07, 6.49, 35.84], [1.52, 10.74, 35.84], [2.97, 6.49, 35.84], [2.97, 9.32, 35.84], [4.42, 10.74, 33.66], [1.52, 10.74, 33.66], [1.52, 7.91, 33.66], [4.42, 7.91, 33.66], [1.5, 10.74, 31.71], [2.95, 6.5, 31.64], [2.91, 9.38, 31.49], [4.41, 7.92, 31.59], [0.09, 9.37, 31.51], [0.11, 6.5, 31.62], [1.48, 8.02, 29.38], [4.41, 7.9, 29.65], [4.34, 10.71, 29.23], [1.29, 10.65, 28.62], [4.39, 7.4, 26.22], [5.54, 8.8, 26.91], [1.01, 6.25, 26.17], [1.56, 10.42, 26.77], [3.54, 6.15, 27.38], [2.8, 8.7, 26.45]], "relaxed_positions_A": [[0.7, 4.36, 7.4], [3.18, 4.28, 7.71], [2.92, 1.95, 8.56], [0.33, 2.32, 8.77], [3.25, 0.02, 8.73], [4.91, 11.28, 9.86], [4.86, 4.57, 9.89], [0.7, 11.31, 10.98], [3.59, 2.31, 11.16], [0.96, 1.92, 11.37], [0.69, 4.48, 12.08], [3.44, 4.55, 12.62], [3.75, 1.12, 13.48], [0.7, 1.18, 13.99], [0.4, 3.73, 14.72], [3.6, 3.34, 14.96], [0.69, 5.64, 15.1], [2.33, 5.63, 16.18], [2.33, 1.08, 16.18], [3.97, 5.64, 17.27], [1.06, 3.34, 17.4], [4.26, 3.73, 17.65], [3.96, 1.18, 18.37], [0.92, 1.12, 18.89], [1.23, 4.55, 19.75], [4.01, 4.54, 20.25], [3.71, 1.92, 20.86], [1.12, 2.32, 21.1], [3.98, 11.31, 21.34], [5.62, 11.38, 22.39], [5.63, 4.63, 22.53], [1.48, 0.09, 23.46], [4.38, 2.32, 23.33], [1.93, 1.95, 23.54], [1.35, 4.01, 24.71], [3.98, 4.25, 25.05], [3.61, 10.02, 7.4], [0.28, 9.94, 7.71], [0.01, 7.61, 8.56], [3.23, 7.99, 8.77], [0.35, 5.69, 8.73], [2.01, 5.61, 9.86], [1.96, 10.24, 9.89], [3.6, 5.65, 10.98], [0.68, 7.97, 11.16], [3.86, 7.58, 11.37], [3.59, 10.14, 12.08], [0.54, 10.21, 12.62], [0.85, 6.78, 13.48], [3.6, 6.84, 13.99], [3.3, 9.39, 14.72], [0.7, 9.0, 14.96], [3.59, 11.31, 15.1], [5.23, 11.3, 16.18], [5.23, 6.74, 16.18], [1.07, 11.31, 17.27], [3.96, 9.0, 17.4], [1.36, 9.39, 17.65], [1.06, 6.84, 18.37], [3.82, 6.78, 18.89], [4.13, 10.21, 19.75], [1.09, 10.12, 20.29], [0.77, 7.6, 21.09], [3.99, 8.0, 21.34], [1.1, 5.69, 21.43], [2.74, 5.73, 22.5], [2.79, 10.21, 22.5], [4.3, 5.63, 23.68], [1.49, 7.95, 23.92], [4.58, 7.54, 24.23], [4.36, 10.41, 24.85], [1.11, 10.26, 24.95], [1.51, 2.24, 46.51], [4.41, 2.24, 46.5], [4.41, 5.07, 46.51], [1.51, 5.07, 46.51], [4.41, 2.24, 44.49], [0.06, 3.65, 44.48], [0.06, 0.82, 44.48], [1.51, 5.07, 44.49], [2.96, 0.82, 44.48], [2.96, 3.65, 44.48], [4.41, 5.07, 42.41], [1.51, 5.07, 42.41], [1.51, 2.24, 42.4], [4.41, 2.24, 42.41], [1.51, 5.07, 40.35], [2.96, 0.82, 40.35], [2.96, 3.66, 40.35], [4.41, 2.24, 40.35], [0.06, 3.66, 40.35], [0.06, 0.82, 40.35], [1.51, 2.24, 38.17], [4.41, 2.24, 38.17], [4.41, 5.07, 38.17], [1.51, 5.07, 38.17], [4.41, 2.24, 35.99], [0.06, 3.66, 35.99], [0.06, 0.82, 35.99], [1.51, 5.07, 35.99], [2.96, 0.82, 35.99], [2.96, 3.66, 35.99], [4.41, 5.07, 33.81], [1.51, 5.07, 33.81], [1.51, 2.24, 33.81], [4.41, 2.24, 33.81], [1.51, 5.07, 31.72], [2.93, 0.8, 31.55], [2.95, 3.63, 31.66], [4.4, 2.21, 31.54], [0.08, 3.62, 31.67], [0.05, 0.78, 31.58], [1.45, 2.1, 29.37], [4.41, 2.24, 29.45], [4.45, 5.07, 29.7], [1.53, 5.24, 29.58], [4.31, 3.05, 26.62], [0.02, 4.1, 27.47], [5.42, 1.67, 25.7], [1.66, 5.3, 27.59], [3.16, 0.32, 26.83], [2.52, 3.47, 27.36], [1.51, 7.9, 46.51], [4.41, 7.9, 46.5], [4.41, 10.74, 46.51], [1.51, 10.74, 46.51], [4.41, 7.9, 44.49], [0.06, 9.32, 44.48], [0.06, 6.49, 44.48], [1.51, 10.73, 44.49], [2.96, 6.49, 44.48], [2.96, 9.32, 44.48], [4.41, 10.74, 42.41], [1.51, 10.74, 42.41], [1.51, 7.9, 42.4], [4.41, 7.9, 42.41], [1.51, 10.74, 40.35], [2.96, 6.49, 40.35], [2.96, 9.32, 40.35], [4.41, 7.9, 40.35], [0.06, 9.32, 40.35], [0.06, 6.49, 40.35], [1.51, 7.9, 38.17], [4.41, 7.9, 38.17], [4.41, 10.74, 38.17], [1.51, 10.74, 38.17], [4.41, 7.9, 35.99], [0.06, 9.32, 35.99], [0.06, 6.49, 35.99], [1.51, 10.74, 35.99], [2.96, 6.49, 35.99], [2.96, 9.32, 35.99], [4.41, 10.74, 33.81], [1.51, 10.74, 33.81], [1.51, 7.9, 33.81], [4.41, 7.9, 33.81], [1.5, 10.74, 31.71], [2.95, 6.5, 31.74], [2.93, 9.36, 31.57], [4.41, 7.92, 31.62], [0.08, 9.35, 31.61], [0.07, 6.5, 31.73], [1.51, 8.02, 29.43], [4.44, 7.87, 29.58], [4.36, 10.67, 29.18], [1.4, 10.67, 28.88], [4.55, 7.36, 26.24], [5.61, 8.98, 27.04], [0.78, 6.41, 26.12], [1.54, 10.35, 26.83], [3.45, 6.17, 27.45], [2.88, 8.71, 26.48]], "largest_force_eV_per_A": 0.056}, "notes_on_the_results": {"warnings": ["The slab of RbMnF₃ carries a field, by which its levels are put 0.19 eV higher at the interface than in its middle. The values are less sure for that.", "In the slab of RbMnF₃, the elements' potentials have shifted from the bulk's by amounts that differ by 0.36 eV, and their mean places its edges.", "The joined cell has rearranged, moving an atom of F in RbMnF₃ by 1.8 Å, and another search could end elsewhere.", "The crystals have begun to react or mix, and the values include that. These atoms have lost at least half of their shortest bonds to their own crystal, and are bonded to the other: 2 F of RbMnF₃ (from Mn to Ba)."]}, "run_times": ["structure search with the learned potential PET-MAD and D3 (172 atoms): 584 s on 16 vCPUs (AMD EPYC).", "r²SCAN+rVV10 potentials and edges of a bulk crystal in our DFT code, 2 runs (10 to 24 atoms): 14 s each on 16 vCPUs (AMD EPYC, Intel Xeon).", "HSE06 band edges of a bulk crystal in our DFT code (24 atoms): 9 s on 60 vCPUs (AMD EPYC).", "HSE06 band edges of a bulk crystal in our DFT code (10 atoms): 15 s on 16 vCPUs (AMD EPYC).", "r²SCAN+rVV10 relaxation of a slab in our DFT code, 5 runs (72 to 172 atoms): 98 to 2,867 s each on 16 vCPUs (AMD EPYC, Intel Xeon).", "r²SCAN+rVV10 single point of a slab in our DFT code, 5 runs (72 to 172 atoms): 23 to 611 s each on 16 vCPUs (AMD EPYC, Intel Xeon)."]}